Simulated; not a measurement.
{"formula": "CsAlAs2O7", "space_group": "P-1", "property": "effective masses", "method": {"name": "r²SCAN without spin–orbit coupling or phonons, as the bare bands' conductivity masses, averaged over each edge's carriers at 300 K", "program": "The DFT code and BoltzTraP2 26.3.1", "known_error": "We have no test on bands as narrow as its holes', whose masses depend strongly on the functional, and whose real carriers often hop as small polarons, while in our tests the electrons' masses of 12 semiconductors were 8% off HSE06's."}, "notes": ["A carrier's mass is the harmonic mean over directions.", "The distance to the next band is the least at one k-point, among the states within 0.1 eV of the edge.", "Coordinates of k are in the reciprocal axes of the conventional cell.", "The remaining notes are on the crystal's structure and ground state.", "The gap in r²SCAN is typically 20 to 30% too narrow, by our tests."], "structure": {"cell": {"a": 6.333, "b": 6.413, "c": 8.464, "alpha": 97.22, "beta": 102.34, "gamma": 102.35}, "sites": [["Cs", "1a", 0, 0, 0], ["Cs", "1b", 0, 0, 0.5], ["Al", "2i", 0.3716, 0.6758, 0.2343], ["As", "2i", 0.1852, 0.4792, 0.8198], ["As", "2i", 0.4954, 0.2349, 0.3365], ["O", "2i", 0.0794, 0.6569, 0.2623], ["O", "2i", 0.2302, 0.6595, 0.6802], ["O", "2i", 0.2398, 0.6338, 0.0025], ["O", "2i", 0.3336, 0.3737, 0.2337], ["O", "2i", 0.3389, 0.2996, 0.8028], ["O", "2i", 0.4142, 0.9799, 0.237], ["O", "2i", 0.4974, 0.2588, 0.5337]], "relaxed_in": "r²SCAN", "starting_structure": "a guess, made by putting other elements into another crystal's structure, and relaxing or resizing it with learned potentials"}, "values": {"electron_mass_mₑ": 0.5, "electron_masses_by_direction_mₑ": {"at 9° from [110]": 0.45, "at 18° from [011]": 0.49, "at 17° from [1−11]": 0.56}, "electron_density_of_states_mass_mₑ": 0.49, "effective_density_of_conduction_states_at_300_K_per_cm3": 8.5e+18, "conduction_bottom_at": "Γ", "distance_to_the_next_conduction_band_eV": 1.42, "hole_mass_mₑ": 6.0, "hole_masses_by_direction_mₑ": {"at 5° from b": 3.1, "at 16° from the normal to the ab plane": 7.0, "at 20° from a": 33}, "hole_density_of_states_mass_mₑ": 8.0, "effective_density_of_valence_states_at_300_K_per_cm3": 5.7e+20, "valence_top_at": "near k = (0.19, −0.02, 0.4)", "distance_to_the_next_valence_band_eV": 0.09}, "ground_state": {"method": "r²SCAN", "program": "dft", "energy_above_hull_meV_per_atom": 0, "magnetic_order": "none"}, "run_times": {"this_property": ["r²SCAN single point with band energies, 5 runs (22 atoms, 30 k-points): from 15 s (bands at 212 k-points) to 71 s (bands at 320 k-points) on 16 vCPUs (Intel Xeon), summing to 3.3 min.", "r²SCAN single point with band energies (22 atoms, 30 k-points, bands at 1 k-point): 19 s on 4 vCPUs (Intel Xeon).", "BoltzTraP2, band interpolation and Boltzmann transport (22 atoms, 6 bands, 587 irreducible k-points): 11 s on 4 vCPUs (AMD EPYC).", "Together these used 55 vCPU-minutes."]}}